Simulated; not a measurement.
{"series": "Adsorption of PH3 on hydroxylated (0001) faces of semiconductors", "what_changes": "the compound", "about": "These values are gathered from the members' own records, and the series may have further members that aren't given here. A pair of members is compared in the methods that have both. The methods disagree on it if two put it in opposite orders, each by more than any stated margin, and it's otherwise too close to tell if one is within that margin. Signs are counted likewise. A percentage is null where the mean size is within the margin. Agreement between methods doesn't show that they're right.", "quantities": [{"quantity": "adsorption energy, in eV", "methods_and_checks": ["Plane-wave PAW DFT, with one adsorbate in a periodic slab's cell. A learned potential proposed the poses, r²SCAN+rVV10 relaxed the best, and the other functionals took its lowest structure, which they relaxed again on metals and left as it was elsewhere, so another form may be lower in them. Each value is for the lowest structure found in which the adsorbate stays whole, counted from the clean slab and the free adsorbate, and is negative for binding. A member that reacted in every start, or in effect in its lowest structure, is missing. Reactions weren't searched for and no barrier was calculated, so a member with no remark on a lower product may be only metastable too. Members can also differ in their cell, as each one's coverage shows, and unlike surfaces in their slab's thickness and in how fully they're ended."], "members": [{"member": "4H-SiC(0001), with one OH on each top Si atom", "note": "1.0 per nm²; no bond to the surface; its class is unchecked against measurements", "r²SCAN+rVV10": -0.2, "rev-vdW-DF2": -0.18, "RPBE-D3": -0.18, "HSE06-D3": -0.23, "ωB97M-V": -0.22}, {"member": "AlN(0001), with OH on three in four of the top Al atoms and H₂O on the rest", "note": "1.0 per nm²; no bond to the surface; counted from a metastable form of the clean slab; its class is unchecked against measurements", "r²SCAN+rVV10": -0.24, "rev-vdW-DF2": -0.23, "RPBE-D3": -0.2, "HSE06-D3": -0.29, "ωB97M-V": -0.23}, {"member": "GaN(0001), with OH on three in four of the top Ga atoms and H₂O on the rest", "note": "1.0 per nm²; no bond to the surface; counted from a metastable form of the clean slab; its class is unchecked against measurements", "r²SCAN+rVV10": -0.29, "rev-vdW-DF2": -0.27, "RPBE-D3": -0.25, "HSE06-D3": -0.34, "ωB97M-V": -0.27}, {"member": "hydroxylated wurtzite ZnO(0001), with 5.6 bridging OH per nm²", "note": "0.9 per nm²; P bonded to the surface's Zn at 2.44 Å, with 1 Zn–O bond of the slab opened; its class is unchecked against measurements", "r²SCAN+rVV10": -0.49, "rev-vdW-DF2": -0.42, "RPBE-D3": -0.52, "HSE06-D3": -0.54, "ωB97M-V": -0.41}], "agreement": {"margin": 0.05, "all methods": {"on_each_member's_sign": {"agree": 4, "disagree": 0}, "on_each_pair's_order": {"agree": 3, "disagree": 0, "too_close_to_tell": 3}}, "rev-vdW-DF2 against r²SCAN+rVV10": {"on_each_member's_sign": {"agree": 4, "disagree": 0}, "on_each_pair's_order": {"agree": 4, "disagree": 0, "too_close_to_tell": 2}, "mean_difference": 0.03, "mean_absolute_difference_as_percent_of_the_mean_size": 9.8, "mean_absolute_difference_in_changes_between_members_as_percent_of_their_mean_size": 19.6}, "RPBE-D3 against r²SCAN+rVV10": {"on_each_member's_sign": {"agree": 4, "disagree": 0}, "on_each_pair's_order": {"agree": 4, "disagree": 0, "too_close_to_tell": 2}, "mean_difference": 0.0175, "mean_absolute_difference_as_percent_of_the_mean_size": 10.7, "mean_absolute_difference_in_changes_between_members_as_percent_of_their_mean_size": 25.0}, "HSE06-D3 against r²SCAN+rVV10": {"on_each_member's_sign": {"agree": 4, "disagree": 0}, "on_each_pair's_order": {"agree": 4, "disagree": 0, "too_close_to_tell": 2}, "mean_difference": -0.045, "mean_absolute_difference_as_percent_of_the_mean_size": 14.8, "mean_absolute_difference_in_changes_between_members_as_percent_of_their_mean_size": 6.5}, "ωB97M-V against r²SCAN+rVV10": {"on_each_member's_sign": {"agree": 4, "disagree": 0}, "on_each_pair's_order": {"agree": 3, "disagree": 0, "too_close_to_tell": 3}, "mean_difference": 0.0225, "mean_absolute_difference_as_percent_of_the_mean_size": 10.7, "mean_absolute_difference_in_changes_between_members_as_percent_of_their_mean_size": 33.7}}}]}